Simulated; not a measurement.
{"material": "P6₃/mmc PtSb(10-11) on Pn-3m SiC₂N₄(100)", "family": "metals on semiconductors and insulators", "design": {"substrate": "SiC2N4", "film": "PtSb", "fit": 1}, "method": "One abrupt interface between two stoichiometric slabs in vacuum, at 0 K, with the film strained to the substrate. Each crystal was relaxed beforehand in r²SCAN+rVV10 in VASP. The learned potential PET-MAD ranked its faces and endings, and with D3 chose the arrangement, and but for a ferromagnet set the film's thinning and inner displacements and each slab's far face, which DFT holds as they are. r²SCAN+rVV10 in our DFT code (PAW, 480 eV, dipole correction) relaxed up to 6 Å on each side of the interface, and the same atoms of each slab alone, for up to three pairs of endings. The values are those of the pair with the highest work of separation less what its two cuts cost in the potential. Band edges are those of the unstrained bulk crystals in HSE06, plus any spin–orbit shift from r²SCAN in VASP, lined up by the atoms' potentials in each slab's middle, and followed to the interface along any field there.", "check_against_measurements": {"summary": "The barriers were compared with published measurements on 249 pairs, whatever face was measured and with a pair's two barriers related by its measured gap, and were 0.45 eV off for electrons and 0.53 for holes (root mean square), with the largest misses on wide gaps. Their differences between two substrates under one metal beat predicting none, though for electrons only narrowly without the gaps of over 5 eV, but those between two metals on one substrate didn't: they were 0.44 eV off against 0.38, though 70% of those measured at 0.2 eV or more had the right sign. The works were compared with those of 62 pairs, mostly from liquid drops on ceramics or glass and then raised by 28% (the median by which the solid metals' calculated surface energies exceed their liquids' measured surface tensions), and were 0.76 J/m² too high on average, most of all on nitrides, SiC and diamond, and their differences were worse than predicting none (1.04 against 0.54 J/m²). The dipole is unchecked. Where two metals' barriers were calculated to differ by 0.65 eV or more, the measured difference was typically a third of that, so a ranking of metals is the calculation's, and may not hold in real contacts. The 25 electron barriers that were calculated at 0.6 eV or less, with 1.5 eV or more for holes, were 0.5 eV too low on average. About a fifth of the library was added after this comparison: most of its magnets, ordered alloys and semimetals, every crystal of over 24 atoms, and those with Pr, Nd or a noble gas. Eleven electron barriers with those metals, seven of them Cr's, were then 0.77 eV off, or 0.43 without Cr on BN, which was 2.2 eV too low. Three more were stopped unfinished.", "properties": {"electron barrier": {"bar": "missed, with an error in a change of substrate of 0.63 eV, against a bar of 0.40 and 1.31 for predicting no change", "least_change_taken_as_resolved": "0.65 eV"}, "hole barrier": {"bar": "missed, with an error in a change of substrate of 0.80 eV, against a bar of 0.40 and 1.71 for predicting no change", "least_change_taken_as_resolved": "0.8 eV"}}, "failed": {"a barrier's change between two metals on one substrate": "an error of 0.44 eV, against a bar of 0.40 and 0.38 for predicting no change", "work of separation": "an error in a change of 1.04 J/m², against a bar of 0.45 and 0.54 for predicting no change"}}, "known_limit": "An outer plane is only partly filled on SiC₂N₄(100) (which keeps N of a plane of N₂). Such a face's bare levels may be far from a real surface's, and so may the line-up where the crystals hardly bond. Against measurements of liquid metals on crystals with a gap, this method's works of separation did worse than predicting no change. They are those of ideal, clean faces, and can be many times the measured ones, above all on diamond, SiC and nitrides. Where a line on other endings gives only their values, their warnings weren't printed. Such an ending may have a field, charge in its bands, next to no gap or rearranged atoms, as about half of those in a test of junctions did.", "warnings": ["Nothing tests whether the two crystals would react, or whether this interface could be grown. Other faces, endings or oxygen contents can give very different values."], "caution": "Some of these results are doubtful; see the notes after them.", "substrate": {"formula": "SiC2N4", "space_group": "Pn-3m", "lattice_lengths_A": [6.639, 6.639, 6.639], "face": "(100)", "cells_in_the_ending": 1, "outer_planes_before_relaxing": "N, C at 0.7 Å, N at 1.4 Å, Si at 2.4 Å", "hse06_gap_eV": 5.56, "spin_orbit_coupling_included": false, "bare_ionisation_energy_eV": 8.94, "bare_electron_affinity_eV": 3.38}, "film": {"formula": "PtSb", "space_group": "P6_3/mmc", "lattice_lengths_A": [4.16, 4.16, 5.52], "face": "(10-11)", "cells_in_the_ending": 1, "outer_planes_before_relaxing": "Pt, PtSb at 1.4 Å, Sb at 1.8 Å", "bare_work_function_eV": 5.0}, "fit": "5 cells of PtSb(10-11) on 3 of SiC₂N₄(100), with [2-1-1-3] along [010], in 132.2 Å² and 206 atoms; the film is strained by +0.9% and −4.5% in the plane and +3.4% along its normal", "values": {"electron_barrier_eV": 3.3, "hole_barrier_eV": 2.26, "work_of_separation_J_per_m2": 0.83, "shortest_distance_across_A": 1.99, "interface_dipole_eV": -1.68}, "standard_errors": {}, "definitions": {"electron_barrier_eV": "The substrate's conduction edge less the Fermi level.", "hole_barrier_eV": "The Fermi level less the substrate's valence edge.", "work_of_separation_J_per_m2": "The energy to part the interface into two relaxed slabs, with the film still strained.", "shortest_distance_across_A": "The shortest distance between an atom of the substrate and one of the film.", "interface_dipole_eV": "How far joining raises the film's levels against the substrate's, from where a common vacuum level puts them."}, "search": ["the learned potential PET-MAD, with D3's dispersion, relaxed 64 placings of 2 pairs of endings, and has a work of separation of 0.91 J/m² for this one", "SiC₂N₄ ends, before relaxing and in one cell of its face, in N, C at 0.7 Å, N at 1.4 Å, Si at 2.4 Å", "PtSb ends, before relaxing and in one cell of its face, in Pt, PtSb at 1.4 Å, Sb at 1.8 Å"], "other_endings": ["in the same DFT with PtSb ending in PtSb, Sb at 0.5 Å, Pt at 1.8 Å, which ranks 0.23 J/m² behind: electron barrier 3.57 eV, hole barrier 2.00 eV, dipole −2.27 eV and work of separation 0.59 J/m²"], "bonding": "shortest distance across 1.99 Å (Pt–N, the film's atom first); contacts within 1.17 times their covalent radii and 0.7 Å of both atoms' shortest: Pt–N 2.3 per nm² at 1.99–2.06 Å, Pt–Si 1.5 per nm² at 2.33–2.34 Å", "structure": {"cell_A": [[6.639, 0.0, 0.0], [0.0, 19.918, 0.0], [0.0, 0.0, 44.8]], "symbols": "N C N Si N N C C N N Si N N C C N N Si N N C C N N Si N N C C N N Si N N C C N N Si N C N N C N Si N N C C N N Si N N C C N N Si N N C C N N Si N N C C N N Si N N C C N N Si N C N N C N Si N N C C N N Si N N C C N N Si N N C C N N Si N N C C N N Si N N C C N N Si N C N Sb Pt Sb Pt Sb Pt Sb Pt Sb Pt Sb Pt Sb Pt Sb Pt Sb Pt Sb Pt Sb Pt Sb Pt Sb Pt Sb Pt Sb Pt Sb Pt Sb Pt Sb Pt Sb Pt Sb Pt Sb Pt Sb Pt Sb Pt Sb Pt Sb Pt Sb Pt Sb Pt Sb Pt Sb Pt Sb Pt Sb Pt Sb Pt Sb Pt Sb Pt Sb Pt Sb Pt Sb Pt Sb Pt Sb Pt Sb Pt", "substrate_atoms": 126, "positions_from_the_learned_potential_A": [[6.25, 0.35, 7.01], [5.96, 1.15, 7.82], [5.72, 2.09, 8.69], [4.47, 2.38, 9.64], [3.15, 1.41, 9.87], [4.36, 3.82, 10.5], [2.1, 1.26, 10.47], [5.11, 4.78, 10.65], [1.06, 1.09, 11.02], [5.75, 5.76, 10.83], [0.05, 0.04, 11.9], [5.67, 0.97, 12.83], [0.97, 5.67, 12.83], [4.98, 1.66, 13.53], [1.66, 4.98, 13.53], [4.29, 2.35, 14.22], [2.35, 4.29, 14.22], [3.32, 3.32, 15.19], [2.35, 2.35, 16.15], [4.29, 4.29, 16.15], [1.66, 1.66, 16.85], [4.98, 4.98, 16.85], [0.97, 0.97, 17.54], [5.67, 5.67, 17.54], [0.0, 0.0, 18.51], [5.67, 0.97, 19.47], [0.97, 5.67, 19.47], [4.98, 1.66, 20.17], [1.66, 4.98, 20.17], [4.29, 2.35, 20.86], [2.35, 4.29, 20.86], [3.39, 3.39, 21.79], [2.35, 2.34, 22.67], [4.37, 4.3, 22.79], [1.39, 1.96, 23.23], [5.02, 4.9, 23.61], [0.34, 1.6, 23.81], [5.64, 5.5, 24.46], [6.56, 0.01, 23.91], [1.81, 5.17, 24.29], [2.16, 4.16, 24.94], [2.54, 3.15, 25.44], [6.25, 6.99, 7.01], [5.96, 7.79, 7.82], [5.72, 8.73, 8.69], [4.47, 9.02, 9.64], [3.15, 8.05, 9.87], [4.36, 10.46, 10.5], [2.1, 7.9, 10.47], [5.11, 11.42, 10.65], [1.06, 7.73, 11.02], [5.75, 12.4, 10.83], [0.05, 6.68, 11.9], [5.67, 7.61, 12.83], [0.97, 12.31, 12.83], [4.98, 8.3, 13.53], [1.66, 11.62, 13.53], [4.29, 8.99, 14.22], [2.35, 10.92, 14.22], [3.32, 9.96, 15.19], [2.35, 8.99, 16.15], [4.29, 10.92, 16.15], [1.66, 8.3, 16.85], [4.98, 11.62, 16.85], [0.97, 7.61, 17.54], [5.67, 12.31, 17.54], [0.0, 6.64, 18.51], [5.67, 7.61, 19.47], [0.97, 12.31, 19.47], [4.98, 8.3, 20.17], [1.66, 11.62, 20.17], [4.29, 8.99, 20.86], [2.35, 10.92, 20.86], [3.28, 9.92, 21.82], [2.31, 8.86, 22.7], [4.19, 10.85, 22.9], [1.48, 8.25, 23.32], [4.59, 11.91, 23.32], [0.6, 7.65, 23.9], [4.99, 12.97, 23.75], [0.54, 6.2, 24.77], [1.03, 12.67, 24.54], [1.32, 11.55, 24.95], [1.66, 10.45, 25.34], [6.25, 13.63, 7.01], [5.96, 14.43, 7.82], [5.72, 15.37, 8.69], [4.47, 15.66, 9.64], [3.15, 14.69, 9.87], [4.36, 17.1, 10.5], [2.1, 14.54, 10.47], [5.11, 18.06, 10.65], [1.06, 14.37, 11.02], [5.75, 19.04, 10.83], [0.05, 13.32, 11.9], [5.67, 14.24, 12.83], [0.97, 18.95, 12.83], [4.98, 14.94, 13.53], [1.66, 18.26, 13.53], [4.29, 15.63, 14.22], [2.35, 17.56, 14.22], [3.32, 16.6, 15.19], [2.35, 15.63, 16.15], [4.29, 17.56, 16.15], [1.66, 14.94, 16.85], [4.98, 18.26, 16.85], [0.97, 14.24, 17.54], [5.67, 18.95, 17.54], [0.0, 13.28, 18.51], [5.67, 14.24, 19.47], [0.97, 18.95, 19.47], [4.98, 14.94, 20.17], [1.66, 18.26, 20.17], [4.29, 15.63, 20.86], [2.35, 17.56, 20.86], [3.21, 16.48, 21.79], [2.18, 15.56, 22.74], [4.17, 17.45, 22.84], [1.14, 15.33, 23.32], [4.61, 18.51, 23.11], [0.09, 15.11, 23.89], [5.01, 19.64, 23.4], [6.27, 13.64, 24.67], [0.87, 18.66, 24.3], [1.98, 18.57, 24.91], [3.01, 18.4, 25.42], [2.53, 8.6, 37.79], [3.51, 11.13, 37.34], [5.66, 9.64, 37.36], [1.23, 10.38, 36.04], [3.45, 11.12, 34.68], [5.73, 9.67, 34.5], [1.41, 8.22, 34.28], [3.6, 8.96, 32.93], [5.79, 9.71, 31.6], [1.43, 8.25, 31.43], [2.42, 10.79, 31.13], [4.66, 11.54, 29.78], [1.48, 8.33, 28.55], [2.51, 10.81, 28.36], [4.79, 9.33, 28.0], [0.32, 9.95, 26.84], [3.86, 4.61, 37.79], [4.84, 7.15, 37.34], [0.35, 5.65, 37.36], [2.56, 6.4, 36.04], [4.77, 7.13, 34.68], [0.42, 5.68, 34.5], [2.73, 4.24, 34.28], [4.93, 4.98, 32.93], [0.49, 5.71, 31.61], [2.8, 4.27, 31.4], [3.73, 6.8, 31.16], [5.94, 7.53, 29.85], [2.89, 4.33, 28.55], [3.75, 6.86, 28.33], [6.03, 5.42, 28.03], [1.51, 6.29, 26.91], [5.18, 0.63, 37.79], [6.17, 3.17, 37.34], [1.68, 1.67, 37.36], [3.89, 2.42, 36.04], [6.1, 3.15, 34.68], [1.75, 1.7, 34.5], [4.06, 0.26, 34.28], [6.25, 0.99, 32.93], [1.83, 1.73, 31.62], [4.11, 0.29, 31.39], [5.1, 2.83, 31.16], [0.7, 3.54, 29.82], [4.17, 0.35, 28.58], [5.19, 2.9, 28.39], [0.77, 1.35, 28.02], [3.06, 2.07, 27.03], [6.51, 16.56, 37.79], [0.86, 19.1, 37.34], [3.01, 17.6, 37.36], [5.22, 18.35, 36.04], [0.79, 19.09, 34.68], [3.08, 17.63, 34.5], [5.39, 16.19, 34.28], [0.94, 16.93, 32.93], [3.17, 17.64, 31.63], [5.45, 16.21, 31.38], [6.4, 18.74, 31.2], [1.97, 19.45, 29.87], [5.49, 16.25, 28.41], [6.42, 18.77, 28.39], [2.07, 17.29, 28.16], [4.29, 18.14, 26.96], [1.2, 12.58, 37.79], [2.19, 15.12, 37.34], [4.34, 13.62, 37.36], [6.54, 14.37, 36.04], [2.12, 15.1, 34.68], [4.4, 13.65, 34.5], [0.08, 12.21, 34.28], [2.27, 12.94, 32.93], [4.48, 13.67, 31.58], [0.12, 12.22, 31.41], [1.09, 14.74, 31.12], [3.33, 15.46, 29.8], [0.19, 12.15, 28.38], [1.16, 14.76, 28.34], [3.36, 13.31, 27.81], [5.69, 14.02, 26.91]], "relaxed_positions_A": [[6.25, 0.35, 7.01], [5.96, 1.15, 7.82], [5.72, 2.09, 8.69], [4.47, 2.38, 9.64], [3.15, 1.41, 9.87], [4.36, 3.82, 10.5], [2.1, 1.26, 10.47], [5.11, 4.78, 10.65], [1.06, 1.09, 11.02], [5.75, 5.76, 10.83], [0.05, 0.04, 11.9], [5.67, 0.97, 12.83], [0.97, 5.67, 12.83], [4.98, 1.66, 13.53], [1.66, 4.98, 13.53], [4.29, 2.35, 14.22], [2.35, 4.29, 14.22], [3.32, 3.32, 15.19], [2.35, 2.35, 16.15], [4.29, 4.29, 16.15], [1.66, 1.66, 16.85], [4.98, 4.98, 16.85], [0.97, 0.97, 17.54], [5.67, 5.67, 17.54], [0.0, 0.0, 18.51], [5.67, 0.97, 19.47], [0.97, 5.67, 19.47], [4.98, 1.66, 20.17], [1.66, 4.98, 20.17], [4.29, 2.35, 20.86], [2.35, 4.29, 20.86], [3.35, 3.35, 21.82], [2.29, 2.24, 22.56], [4.29, 4.19, 22.91], [1.25, 1.79, 22.86], [4.92, 4.82, 23.72], [0.14, 1.31, 23.12], [5.53, 5.46, 24.56], [6.39, -0.15, 23.76], [1.57, 4.78, 24.28], [1.8, 3.74, 24.9], [2.03, 2.66, 25.38], [6.25, 6.99, 7.01], [5.96, 7.79, 7.82], [5.72, 8.73, 8.69], [4.47, 9.02, 9.64], [3.15, 8.05, 9.87], [4.36, 10.46, 10.5], [2.1, 7.9, 10.47], [5.11, 11.42, 10.65], [1.06, 7.73, 11.02], [5.75, 12.4, 10.83], [0.05, 6.68, 11.9], [5.67, 7.61, 12.83], [0.97, 12.31, 12.83], [4.98, 8.3, 13.53], [1.66, 11.62, 13.53], [4.29, 8.99, 14.22], [2.35, 10.92, 14.22], [3.32, 9.96, 15.19], [2.35, 8.99, 16.15], [4.29, 10.92, 16.15], [1.66, 8.3, 16.85], [4.98, 11.62, 16.85], [0.97, 7.61, 17.54], [5.67, 12.31, 17.54], [0.0, 6.64, 18.51], [5.67, 7.61, 19.47], [0.97, 12.31, 19.47], [4.98, 8.3, 20.17], [1.66, 11.62, 20.17], [4.29, 8.99, 20.86], [2.35, 10.92, 20.86], [3.21, 9.85, 21.83], [2.15, 8.74, 22.51], [4.04, 10.72, 23.01], [1.45, 8.06, 23.22], [4.53, 11.75, 23.4], [0.68, 7.38, 23.85], [5.0, 12.79, 23.8], [0.51, 6.01, 24.84], [1.07, 12.71, 24.6], [1.15, 11.49, 24.82], [1.23, 10.31, 25.04], [6.25, 13.63, 7.01], [5.96, 14.43, 7.82], [5.72, 15.37, 8.69], [4.47, 15.66, 9.64], [3.15, 14.69, 9.87], [4.36, 17.1, 10.5], [2.1, 14.54, 10.47], [5.11, 18.06, 10.65], [1.06, 14.37, 11.02], [5.75, 19.04, 10.83], [0.05, 13.32, 11.9], [5.67, 14.24, 12.83], [0.97, 18.95, 12.83], [4.98, 14.94, 13.53], [1.66, 18.26, 13.53], [4.29, 15.63, 14.22], [2.35, 17.56, 14.22], [3.32, 16.6, 15.19], [2.35, 15.63, 16.15], [4.29, 17.56, 16.15], [1.66, 14.94, 16.85], [4.98, 18.26, 16.85], [0.97, 14.24, 17.54], [5.67, 18.95, 17.54], [0.0, 13.28, 18.51], [5.67, 14.24, 19.47], [0.97, 18.95, 19.47], [4.98, 14.94, 20.17], [1.66, 18.26, 20.17], [4.29, 15.63, 20.86], [2.35, 17.56, 20.86], [3.07, 16.34, 21.76], [1.89, 15.3, 22.34], [3.83, 17.12, 23.09], [0.94, 15.17, 23.09], [4.37, 18.18, 23.23], [-0.04, 15.02, 23.78], [4.87, 19.29, 23.35], [6.23, 13.58, 24.7], [0.71, 18.73, 24.53], [1.85, 18.73, 25.08], [2.91, 18.65, 25.58], [2.54, 8.54, 37.84], [3.53, 11.08, 37.39], [5.68, 9.58, 37.42], [1.25, 10.32, 36.1], [3.46, 11.06, 34.74], [5.75, 9.61, 34.56], [1.42, 8.17, 34.34], [3.61, 8.9, 32.99], [5.82, 9.65, 31.65], [1.47, 8.23, 31.49], [2.48, 10.78, 31.18], [4.79, 11.39, 29.83], [1.52, 8.37, 28.69], [2.53, 10.87, 28.46], [4.76, 9.3, 27.92], [0.41, 9.78, 26.85], [3.87, 4.55, 37.84], [4.86, 7.09, 37.39], [0.37, 5.6, 37.42], [2.58, 6.34, 36.1], [4.79, 7.08, 34.74], [0.44, 5.62, 34.56], [2.75, 4.18, 34.34], [4.94, 4.92, 32.99], [0.52, 5.66, 31.66], [2.82, 4.21, 31.45], [3.74, 6.74, 31.21], [5.97, 7.45, 29.92], [2.81, 4.36, 28.44], [3.72, 6.88, 28.42], [5.98, 5.4, 28.09], [1.44, 6.32, 26.97], [5.2, 0.57, 37.84], [6.18, 3.11, 37.39], [1.7, 1.61, 37.42], [3.9, 2.36, 36.1], [6.12, 3.09, 34.74], [1.76, 1.64, 34.56], [4.08, 0.2, 34.34], [6.27, 0.93, 32.99], [1.85, 1.69, 31.66], [4.15, 0.23, 31.44], [5.13, 2.78, 31.24], [0.72, 3.54, 29.85], [4.2, 0.36, 28.59], [5.1, 2.88, 28.55], [0.77, 1.33, 28.13], [3.08, 2.16, 27.0], [6.53, 16.5, 37.84], [0.87, 19.04, 37.39], [3.02, 17.55, 37.42], [5.23, 18.29, 36.1], [0.81, 19.03, 34.74], [3.09, 17.57, 34.56], [5.4, 16.13, 34.34], [0.96, 16.87, 32.99], [3.18, 17.59, 31.64], [5.45, 16.15, 31.48], [6.43, 18.68, 31.26], [2.0, 19.46, 29.89], [5.46, 16.22, 28.31], [6.4, 18.7, 28.56], [2.1, 17.25, 28.22], [4.29, 18.2, 26.97], [1.22, 12.52, 37.84], [2.2, 15.06, 37.39], [4.35, 13.56, 37.42], [6.56, 14.31, 36.1], [2.13, 15.04, 34.74], [4.42, 13.59, 34.56], [0.09, 12.15, 34.34], [2.29, 12.88, 32.99], [4.49, 13.6, 31.58], [0.13, 12.17, 31.53], [1.1, 14.7, 31.17], [3.39, 15.43, 29.82], [0.18, 12.04, 28.26], [1.13, 14.74, 28.46], [3.31, 13.34, 27.78], [5.7, 13.97, 26.93]], "largest_force_eV_per_A": 0.077}, "notes_on_the_results": {"warnings": ["The slab of SiC₂N₄ carries a field, by which its levels are put 0.21 eV higher at the interface than in its middle. The values are less sure for that.", "Alone, the slab of SiC₂N₄ has states deep in its gap, as a face that isn't fully reconstructed does. Its bare levels, the dipole and the work may therefore be far from a real surface's.", "The interface has rearranged, moving an atom of N in SiC₂N₄ by 2.8 Å. The work includes that, and another search could end elsewhere."]}, "run_times": ["structure search with the learned potential PET-MAD and D3 (206 atoms): 1,013 s on 16 vCPUs (AMD EPYC).", "r²SCAN+rVV10 potentials and edges of a bulk crystal in our DFT code (14 atoms): 5 s on 16 vCPUs (AMD EPYC).", "HSE06 band edges of a bulk crystal in our DFT code (14 atoms): 7 s on 16 vCPUs (AMD EPYC).", "r²SCAN+rVV10 relaxation of a slab in our DFT code, 8 runs (80 to 206 atoms): 189 to 4,192 s each on 16 vCPUs (AMD EPYC, Intel Xeon).", "r²SCAN+rVV10 single point of a slab in our DFT code, 5 runs (80 to 206 atoms): 114 to 2,245 s each on 16 vCPUs (AMD EPYC, Intel Xeon)."]}